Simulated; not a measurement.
{"formula": "La3RuPt2Sn3", "space_group": "P-62m", "property": "plasma frequency and Fermi velocity", "method": {"name": "r²SCAN", "program": "The DFT code and BoltzTraP2 26.3.1", "known_error": "In our tests on 28 metals, its plasma frequencies missed the measured ones by 13% in the median and were mostly too high, most of all in the magnets Fe and FeSn, at 1.7 and 2.6 times the measured."}, "notes": ["BoltzTraP2 interpolated the bands from 228 irreducible k-points. The sums over the Fermi surface are at 300 K, without spin–orbit coupling. The plasma frequency is Drude's, unscreened. All electrons are taken to have one mean free path λ, which isn't calculated. Correlations that make electrons heavier are left out."], "structure": {"cell": {"a": 7.612, "c": 4.235}, "sites": [["La", "3f", 0.4137, 0, 0], ["Ru", "1a", 0, 0, 0], ["Pt", "2d", "1/3", "2/3", 0.5], ["Sn", "3g", 0.7587, 0, 0.5]], "relaxed_in": "r²SCAN", "starting_structure": "a guess, made by putting other elements into another crystal's structure, and relaxing or resizing it with learned potentials"}, "values": {"plasma_frequency_eV": 2.96, "rms_fermi_velocity_1e5_m_per_s": 3.61, "resistivity_times_mean_free_path_1e-16_ohm_m2": 22.2, "lowest_plasma_frequency_eV": 2.88, "highest_plasma_frequency_eV": 3.13, "resistivity_times_mean_free_path_along_best_axis_1e-16_ohm_m2": 19.5, "resistivity_times_mean_free_path_along_worst_axis_1e-16_ohm_m2": 23.8}, "ground_state": {"method": "r²SCAN", "program": "dft", "energy_above_hull_meV_per_atom": 0, "magnetic_order": "none"}, "notes_on_the_results": {"notes": ["The plasma frequency is 2.88 eV in the ab plane and 3.13 along c, with a root mean square of 2.96. On their own k-mesh, these sums have 0.61 states per eV and atom at the Fermi level.", "The resistivity times λ is 23.8 × 10⁻¹⁶ Ω m² in the ab plane and 19.5 along c, with a harmonic mean of 22.2."]}, "run_times": {"this_property": ["r²SCAN single point with band energies (9 atoms, 225 k-points, bands at 42 k-points): 23 s on 4 vCPUs (AMD EPYC).", "r²SCAN single point with band energies, 4 runs (9 atoms, 225 k-points): from 11 s (bands at 108 k-points) to 26 s (bands at 320 k-points) on 16 vCPUs (AMD EPYC), summing to 78 s.", "BoltzTraP2, band interpolation and Boltzmann transport, 3 runs (9 atoms, 6 bands): from 4 s (42 irreducible k-points) to 4 s (228 irreducible k-points) on 4 vCPUs (Intel Xeon), summing to 12 s.", "Together these used 23 vCPU-minutes."]}}